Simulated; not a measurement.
{"formula": "Y3(BO3)S3", "space_group": "P-1", "property": "phonon spectrum", "method": {"name": "harmonic phonons by finite displacements in r²SCAN", "program": "The DFT code for the forces and phonopy 4.13 for the interpolation, with our own scripts for the force constants and sums", "known_error": "In our tests of r²SCAN on insulators without moments, the highest optical frequency at Γ, without any longitudinal shift, was typically 1.3% from the measured one (91 crystals) and the entropy at 298 K 1.2% (62), with nine in ten within about 6 and 4%, but one soft polar mode was 30% too low."}, "notes": ["The force constants are from frozen waves at 8 distinct wavevectors, on a superlattice that is at least 7 Å across.", "The LO–TO splitting is from Born charges and ε∞ found by perturbation theory with r²SCAN.", "The optical frequencies at Γ are without the shift of the longitudinal modes.", "On a superlattice under 10 Å across the displacements may be off by 5% or more, since it has few of the long waves on which they rest.", "The sums over the modes are given whether or not the crystal survives to each temperature, and leave out anharmonicity and thermal expansion.", "An instability between the calculated wavevectors could be missed, as could a weak one to a uniform strain.", "The Debye temperature is that of a Debye spectrum with the same mean frequency, and can lie far from the usual one, which rests on the sound waves.", "The dispersion's lines are in the reciprocal axes of the conventional cell, and run from Γ up to the wave that doubles the primitive cell. A point with * is interpolated, which is least sure for the lowest branches, and can make a real mode imaginary. At ζ = 0 the longitudinal modes have their shift for that direction. On a superlattice under 10 Å across, a low mode with * can be off by half or more, as one was in our test of HfVGe.", "Wavevectors q are in the reciprocal axes of the conventional cell.", "The remaining notes are on the crystal's structure and ground state.", "The gap in r²SCAN is typically 20 to 30% too narrow, by our tests."], "values": {"has_imaginary_modes": false, "highest_frequency_cm-1": 1351, "optical_frequencies_at_gamma_cm-1": [83, 86, 91, 93, 106, 107, 113, 116, 126, 134, 139, 151, 164, 170, 182, 184, 194, 205, 213, 214, 215, 219, 223, 223, 226, 237, 244, 247, 249, 256, 259, 263, 275, 276, 280, 292, 292, 312, 321, 332, 336, 362, 371, 375, 405, 600, 604, 613, 621, 712, 726, 935, 938, 1238, 1246, 1301, 1310], "highest_longitudinal_frequency_at_gamma_cm-1": 1351, "frequencies_at_zone_boundary_cm-1": {"q = (0, 0, 1/2)": [47, 49, 52, 54, 88, 89, 99, 107, 108, 111, 111, 120, 125, 139, 146, 154, 183, 183, 189, 194, 202, 210, 217, 219, 221, 223, 224, 232, 245, 248, 251, 251, 261, 263, 275, 280, 280, 292, 296, 304, 307, 325, 336, 343, 370, 375, 388, 404, 602, 603, 615, 621, 720, 726, 935, 937, 1247, 1248, 1301, 1330], "q = (0, 1/2, 0)": [59, 62, 73, 78, 91, 97, 101, 102, 111, 114, 122, 129, 141, 146, 154, 160, 173, 174, 180, 188, 192, 202, 210, 215, 217, 221, 229, 231, 241, 248, 253, 256, 258, 260, 269, 279, 280, 289, 298, 314, 323, 323, 346, 350, 367, 373, 377, 396, 602, 604, 613, 620, 715, 725, 935, 938, 1239, 1249, 1299, 1341], "q = (0, 1/2, 1/2)": [63, 66, 80, 83, 86, 90, 91, 102, 105, 110, 120, 135, 153, 153, 157, 163, 163, 170, 181, 188, 189, 204, 210, 216, 217, 222, 226, 233, 243, 247, 249, 253, 257, 262, 271, 280, 287, 287, 299, 313, 322, 325, 337, 352, 366, 369, 378, 395, 603, 604, 615, 619, 715, 725, 935, 938, 1240, 1252, 1298, 1338], "q = (1/2, 1/2, 1/2)": [78, 99, 107, 108, 111, 118, 120, 128, 131, 133, 146, 146, 158, 161, 166, 169, 181, 182, 191, 195, 201, 207, 210, 214, 217, 220, 229, 235, 237, 248, 250, 254, 256, 262, 276, 277, 279, 285, 288, 296, 305, 310, 321, 329, 340, 345, 376, 376, 592, 603, 627, 628, 717, 733, 938, 940, 1264, 1273, 1288, 1289], "q = (1/2, 1/2, 0)": [79, 103, 104, 108, 112, 115, 125, 129, 131, 134, 145, 148, 148, 158, 162, 175, 185, 185, 190, 195, 198, 206, 210, 211, 222, 227, 228, 232, 241, 246, 251, 252, 260, 261, 272, 275, 280, 282, 292, 299, 301, 312, 320, 330, 339, 347, 376, 376, 592, 602, 628, 628, 717, 733, 938, 941, 1264, 1273, 1288, 1289], "q = (1/2, 0, 0)": [95, 102, 104, 108, 114, 116, 119, 120, 126, 134, 146, 150, 157, 158, 164, 164, 187, 190, 192, 195, 204, 208, 213, 215, 225, 229, 232, 240, 243, 244, 248, 253, 256, 258, 259, 268, 280, 285, 291, 294, 303, 304, 330, 331, 338, 349, 376, 376, 592, 602, 625, 628, 717, 734, 938, 941, 1261, 1276, 1289, 1290], "q = (1/2, 0, 1/2)": [96, 99, 100, 107, 113, 113, 117, 120, 135, 138, 144, 149, 158, 159, 161, 171, 185, 186, 190, 200, 205, 210, 212, 217, 225, 230, 232, 233, 240, 241, 247, 248, 259, 263, 269, 271, 280, 281, 286, 296, 303, 306, 324, 337, 338, 347, 376, 376, 592, 604, 625, 628, 717, 734, 938, 940, 1261, 1275, 1289, 1290]}, "dispersion_cm-1": {"(ζ, 0, 0)": {"ζ = 0": [0, 0, 0, 83, 86, 92, 93, 107, 108, 113, 116, 126, 134, 139, 151, 164, 170, 184, 187, 195, 205, 214, 215, 219, 219, 223, 226, 236, 244, 247, 249, 253, 259, 263, 268, 275, 280, 291, 292, 312, 317, 321, 334, 336, 365, 371, 401, 405, 602, 603, 614, 621, 718, 726, 935, 938, 1246, 1255, 1301, 1310], "ζ = 1/4*": [66, 70, 90, 96, 104, 107, 110, 114, 122, 125, 136, 136, 148, 151, 166, 178, 182, 187, 189, 194, 198, 207, 213, 216, 220, 223, 227, 233, 238, 243, 249, 252, 257, 257, 261, 274, 278, 288, 295, 299, 308, 316, 332, 338, 350, 359, 386, 392, 595, 603, 623, 624, 716, 733, 936, 941, 1252, 1267, 1293, 1299], "ζ = 1/2": [95, 102, 104, 108, 114, 116, 119, 120, 126, 134, 146, 150, 157, 158, 164, 164, 187, 190, 192, 195, 204, 208, 213, 215, 225, 229, 232, 240, 243, 244, 248, 253, 256, 258, 259, 268, 280, 285, 291, 294, 303, 304, 330, 331, 338, 349, 376, 376, 592, 602, 625, 628, 717, 734, 938, 941, 1261, 1276, 1289, 1290]}, "(0, ζ, 0)": {"ζ = 0": [0, 0, 0, 84, 86, 92, 93, 106, 107, 113, 116, 126, 135, 139, 151, 164, 173, 182, 184, 204, 205, 213, 214, 215, 219, 223, 223, 227, 243, 244, 249, 256, 259, 263, 275, 275, 280, 291, 292, 312, 321, 332, 336, 355, 370, 371, 375, 405, 601, 603, 614, 621, 715, 726, 935, 938, 1242, 1246, 1301, 1334], "ζ = 1/4*": [35, 36, 66, 83, 90, 91, 98, 106, 107, 111, 113, 118, 138, 145, 158, 163, 172, 179, 187, 190, 202, 209, 212, 214, 220, 221, 226, 229, 243, 244, 252, 254, 258, 266, 269, 278, 280, 287, 297, 312, 322, 330, 339, 354, 368, 372, 376, 400, 601, 604, 613, 620, 715, 725, 935, 938, 1240, 1248, 1300, 1338], "ζ = 1/2": [59, 62, 73, 78, 91, 97, 101, 102, 111, 114, 122, 129, 141, 146, 154, 160, 173, 174, 180, 188, 192, 202, 210, 215, 217, 221, 229, 231, 241, 248, 253, 256, 258, 260, 269, 279, 280, 289, 298, 314, 323, 323, 346, 350, 367, 373, 377, 396, 602, 604, 613, 620, 715, 725, 935, 938, 1239, 1249, 1299, 1341]}, "(0, 0, ζ)": {"ζ = 0": [0, 0, 0, 84, 86, 91, 93, 107, 107, 113, 116, 126, 135, 139, 151, 164, 170, 183, 184, 195, 205, 214, 214, 219, 220, 223, 224, 231, 244, 247, 249, 254, 259, 263, 275, 275, 280, 290, 292, 307, 312, 326, 336, 343, 371, 374, 388, 405, 602, 603, 615, 621, 720, 726, 935, 938, 1246, 1248, 1301, 1330], "ζ = 1/4*": [25, 28, 46, 69, 75, 95, 103, 105, 109, 112, 118, 126, 128, 139, 143, 158, 182, 183, 184, 195, 204, 211, 218, 218, 220, 223, 224, 231, 245, 246, 250, 253, 260, 263, 275, 277, 281, 289, 295, 306, 310, 326, 336, 343, 371, 374, 388, 405, 602, 603, 615, 621, 720, 726, 935, 938, 1246, 1248, 1301, 1330], "ζ = 1/2": [47, 49, 52, 54, 88, 89, 99, 107, 108, 111, 111, 120, 125, 139, 146, 154, 183, 183, 189, 194, 202, 210, 217, 219, 221, 223, 224, 232, 245, 248, 251, 251, 261, 263, 275, 280, 280, 292, 296, 304, 307, 325, 336, 343, 370, 375, 388, 404, 602, 603, 615, 621, 720, 726, 935, 937, 1247, 1248, 1301, 1330]}}, "density_of_states": {"bin_width_cm-1": 100, "percent_of_modes": [7, 28, 31, 14, 0, 1, 5, 3, 0, 3, 0, 0, 6, 1]}, "mean_frequency_cm-1": 354, "mean_frequency_by_element_cm-1": {"Y": 157, "B": 897, "O": 483, "S": 241}, "debye_temperature_of_the_mean_frequency_K": 680, "widest_gap_cm-1": 297, "branch_groups": [{"branches": 48, "range_cm-1": [0, 405], "kinetic_energy_percent": {"S": 37, "Y": 37, "O": 23}}, {"branches": 2, "range_cm-1": [592, 606], "kinetic_energy_percent": {"O": 92}}, {"branches": 2, "range_cm-1": [613, 630], "kinetic_energy_percent": {"O": 89, "B": 10}}, {"branches": 2, "range_cm-1": [712, 735], "kinetic_energy_percent": {"B": 71, "O": 28}}, {"branches": 2, "range_cm-1": [935, 941], "kinetic_energy_percent": {"O": 99}}, {"branches": 2, "range_cm-1": [1238, 1276], "kinetic_energy_percent": {"B": 73, "O": 26}}, {"branches": 2, "range_cm-1": [1287, 1351], "kinetic_energy_percent": {"B": 75, "O": 25}}], "zero_point_energy_meV_per_atom": 65.9, "vibrational_free_energy_meV_per_atom": {"50 K": 66, "100 K": 64, "200 K": 53, "298 K": 33, "600 K": -63, "1000 K": -245}, "vibrational_entropy_J_per_K_mol_atoms": {"50 K": 1.4, "100 K": 5.9, "200 K": 15.3, "298 K": 22.5, "600 K": 37.5, "1000 K": 49.5}, "isochoric_heat_capacity_J_per_K_mol_atoms": {"50 K": 3.5, "100 K": 10.0, "200 K": 16.7, "298 K": 19.5, "600 K": 22.9, "1000 K": 24.1}, "isochoric_specific_heat_at_298_K_J_per_g_K": 0.463, "mean_on_site_force_constant_N_per_m": {"Y": 157, "B": 620, "O": 311, "S": 117}, "rms_displacement_along_one_axis_at_298_K_Å": {"Y": 0.077, "B": 0.078, "O": 0.092, "S": 0.08}, "rms_displacement_along_one_axis_at_0_K_Å": {"Y": 0.038, "B": 0.053, "O": 0.058, "S": 0.049}, "rms_displacement_by_axis_at_298_K_Å": {"Y": {"a": 0.075, "b": 0.077, "c": 0.079}, "B": {"a": 0.08, "b": 0.076, "c": 0.078}, "O": {"a": 0.089, "b": 0.098, "c": 0.089}, "S": {"a": 0.082, "b": 0.08, "c": 0.079}}}, "structure": {"cell": {"a": 3.924, "b": 7.533, "c": 11.094, "alpha": 91.28, "beta": 91.25, "gamma": 90.41}, "sites": [["Y", "2i", 0.2307, 0.1287, 0.1784], ["Y", "2i", 0.2269, 0.7364, 0.5064], ["Y", "2i", 0.2633, 0.64, 0.1483], ["B", "2i", 0.3912, 0.0616, 0.6466], ["O", "2i", 0.2655, 0.1333, 0.5424], ["O", "2i", 0.277, 0.9006, 0.6865], ["O", "2i", 0.3182, 0.8625, 0.3021], ["S", "2i", 0.2376, 0.1257, 0.9178], ["S", "2i", 0.2511, 0.4425, 0.3601], ["S", "2i", 0.2528, 0.6164, 0.8954]], "relaxed_in": "r²SCAN", "starting_structure": "a guess, made by putting other elements into another crystal's structure, and relaxing or resizing it with learned potentials"}, "ground_state": {"method": "r²SCAN", "program": "dft", "energy_above_hull_meV_per_atom": 15, "magnetic_order": "none"}, "notes_on_the_results": {"notes": ["The zone's boundary is listed only where a wave doubles the cell. The softest mode there has 63% of its kinetic energy on Y, 18% on O and 15% on S, and moves the atoms mostly along b."]}, "run_times": {"this_property": ["r²SCAN single point, 271 runs: from 7 s (20 atoms, 64 k-points) to 2.1 min (40 atoms, 32 k-points) on 16 vCPUs, summing to 2.4 h.", "r²SCAN DFPT permittivity and Born charges with their ground state (20 atoms, 48 k-points, further k-points of its own for the field's response): 74 s on 16 vCPUs (Intel Xeon).", "phonopy, phonon spectrum and thermal properties from given force constants (20 atoms): 8 s on 4 vCPUs (AMD EPYC).", "phonopy, phonon density of states from given force constants (20 atoms): 4 s on 4 vCPUs (AMD EPYC).", "phonopy, phonon dispersion from given force constants (20 atoms): 2 s on 4 vCPUs (AMD EPYC).", "Together these used 39 vCPU-hours."]}}